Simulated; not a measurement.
{"formula": "HfTi3Mn8", "space_group": "P3m1", "property": "orbital make-up of the electronic states", "method": {"name": "r²SCAN, with Löwdin's projections of the states", "program": "our DFT code", "known_error": "In our tests on 61 crystals, our DFT code and VASP agreed within 0.05 eV on a centre and 1 point on a share nine times in ten, but another choice of orbitals often changes a share by 10 to 60% of itself, and typically moves a centre by 0.1 eV, or by 0.3 for an early metal's d and 0.7 for a metal's p."}, "notes": ["Our DFT code projects the states on free atoms' orbitals, made orthogonal by Löwdin's method, and our own script averages over energy, so counts and shares are approximate.", "A shell's centre is the mean energy of the middle 80% of its filled states, over all its element's atoms, and its marks are the means around their 10% and 90% points. Its count includes its share of the bonds, so a formally empty shell has one too.", "Energies are from the Fermi level, and states are counted down to −12 eV, or −17 for Hf 5d and Ti 3d. A shell may have gaps between its marks, so its centre is a mean and needn't be a level. Weight in a distant band can pull a mark far out, and the centre too.", "Densities of states are of both spins, and are converged to about 5%, except beside narrow peaks and in dips. Those at the Fermi level are averaged over about 0.1 eV, so beside a steep edge they take in its tail.", "The rest of the states lies in shells that aren't named, such as most elements' outer s, or in no orbital, as between the atoms. Most metals' empty p shells aren't projected on, so their neighbours' counts and shares take in part of that weight.", "These states are calculated without spin–orbit coupling, which would split Hf 5d.", "The remaining notes are on the crystal's structure and ground state.", "r²SCAN can give a metal moments that are too large, or that the real one lacks, and can choose the wrong order."], "caution": "The crystal's structure or ground state is in some doubt; see the notes after the results.", "structure": {"cell": {"a": 5.033, "c": 8.006}, "sites": [["Hf", "1a", 0, 0, 0], ["Ti", "1a", 0, 0, 0.3674], ["Ti", "1b", "1/3", "2/3", 0.5013], ["Ti", "1b", "1/3", "2/3", 0.8566], ["Mn", "1c", "2/3", "1/3", 0.4321], ["Mn", "1c", "2/3", "1/3", 0.9306], ["Mn", "3d", 0.4944, 0.5056, 0.1854], ["Mn", "3d", 0.8383, 0.1617, 0.6783]], "relaxed_in": "r²SCAN", "starting_structure": "a guess, made by putting other elements into another crystal's structure, and relaxing or resizing it with learned potentials"}, "values": {"filled_shells": {"Hf 5d": {"electrons_per_atom": 3.3, "centre_eV": -1.98, "lower_mark_eV": -4.2, "upper_mark_eV": -0.5}, "Ti 3d": {"electrons_per_atom": 2.9, "centre_eV": -1.41, "lower_mark_eV": -3.7, "upper_mark_eV": -0.4}, "Mn 3d": {"electrons_per_atom": 5.7, "centre_eV": -2.72, "lower_mark_eV": -4.0, "upper_mark_eV": -0.8}}, "states_at_the_fermi_level_per_eV_per_atom": 0.54, "mean_states_per_eV_per_atom_in_ranges_from_the_fermi_level": {"−1.5 to 0 eV": 1.06, "−0.3 to 0 eV": 0.64, "0 to 0.3 eV": 0.45, "0 to 1.5 eV": 1.14}, "shares_at_the_fermi_level_percent": {"Mn 3d": 44, "Ti 3d": 28, "Hf 5d": 7, "the rest": 21}, "states_at_the_fermi_level_per_eV_per_atom_of_its_element": {"Hf 5d": 0.45, "Ti 3d": 0.61, "Mn 3d": 0.36}}, "ground_state": {"method": "r²SCAN", "program": "our DFT code", "energy_above_hull_meV_per_atom": 0, "magnetic_order": "antiferromagnetic"}, "notes_on_the_results": {"notes": ["Within 1.5 eV of the Fermi level the density of states, per eV and atom and averaged over about 0.1 eV, is highest (1.78) at −0.65 eV. It stays above half of that from −1.13 to −0.33 eV. Within 1.5 eV of the Fermi level it is lowest (0.40) at +0.20 eV.", "The remaining notes are on the crystal's structure and ground state.", "A non-collinear magnetic order, of which none was calculated, is likely to be lower.", "In its magnetic order, a distortion strains the crystal by up to 1.5% and shifts atoms by up to 0.10 Å, which is averaged out in the structure that is given."]}, "run_times": {"this_property": ["Our DFT code, r²SCAN single point with density of states (24 atoms, 140 k-points, 832-point k-mesh for the density of states, spin-polarised): 18 min on 16 vCPUs (AMD EPYC)."]}}